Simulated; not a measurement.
{"formula": "BaIr2Al2", "space_group": "P4/nmm", "property": "Bader charges", "method": {"name": "r²SCAN, with Bader's analysis of the density", "program": "our DFT code", "known_error": "In our tests on over 100 crystals, our DFT code's and VASP's mean charges of an element differed by 0.01 e in the median, and by about 0.3 e at most, in perchlorates, where our DFT code's match a calculation with all the electrons."}, "notes": ["Sites are numbered by element in the order of the structure's list, and are given only where an element's atoms differ by 0.05 e or more.", "A Bader charge is not an oxidation state: in a salt it's usually smaller, and in an alloy it also counts how the atoms share the space.", "Our own script averages the atoms' charges, and gives any maximum of the density on a bond between two like atoms of a non-metal or metalloid to those atoms.", "Electrons between the atoms, as in an electride, count as an atom's unless the density has a maximum there.", "The values leave out spin–orbit coupling."], "values": {"mean_charges_e": {"Ba": 1.24, "Ir": -2.46, "Al": 1.84}, "charges_of_unlike_sites_e": {"Ir1": -2.03, "Ir2": -2.89}, "mean_basin_volumes_Å3": {"Ba": 23.1, "Ir": 31.3, "Al": 7.4}}, "structure": {"origin_choice": 2, "cell": {"a": 4.362, "c": 10.568}, "sites": [["Ba", "2c", 0.25, 0.25, 0.2421], ["Ir", "2a", 0.75, 0.25, 0], ["Ir", "2c", 0.25, 0.25, 0.6241], ["Al", "2b", 0.75, 0.25, 0.5], ["Al", "2c", 0.25, 0.25, 0.8874]], "relaxed_in": "r²SCAN", "starting_structure": "a guess, made by putting other elements into a known structure and scaling its cell"}, "ground_state": {"method": "r²SCAN", "program": "our DFT code", "energy_above_hull_meV_per_atom": 166, "magnetic_order": "none"}, "run_times": {"this_property": ["Our DFT code, r²SCAN single point with Bader charges (10 atoms, 432 k-points): 26 s on 4 vCPUs (AMD EPYC)."]}}